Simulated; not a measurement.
{"formula": "LaTiAsO2", "space_group": "Cmcm", "property": "orbital make-up of the electronic states", "method": {"name": "r²SCAN, with Löwdin's projections of the states", "program": "our DFT code", "known_error": "In our tests on 61 crystals, our DFT code and VASP agreed within 0.05 eV on a centre and 1 point on a share nine times in ten, but another choice of orbitals often changes a share by 10 to 60% of itself, and typically moves a centre by 0.1 eV, or by 0.3 for an early metal's d and 0.7 for a metal's p."}, "notes": ["Our DFT code projects the states on free atoms' orbitals, made orthogonal by Löwdin's method, and our own script averages over energy, so counts and shares are approximate.", "A shell's centre is the mean energy of the middle 80% of its filled states, over all its element's atoms, and its marks are the means around their 10% and 90% points. Its count includes its share of the bonds, so a formally empty shell has one too.", "What a shell has below the lowest energy that is counted, as in the 2s bands of N, O and F, is left out, so its count can be short.", "Energies are from the Fermi level, and states are counted down to −12 eV, or −17 for As 4s. A shell may have gaps between its marks, so its centre is a mean and needn't be a level. Weight in a distant band can pull a mark far out, and the centre too.", "Densities of states are of both spins, and are converged to about 5%, except beside narrow peaks and in dips. Those at the Fermi level are averaged over about 0.1 eV, so beside a steep edge they take in its tail.", "The rest of the states lies in shells that aren't named, such as most elements' outer s, or in no orbital, as between the atoms. Most metals' empty p shells aren't projected on, so their neighbours' counts and shares take in part of that weight.", "The d shell of La is wide enough to take in part of the neighbours' states, so its weight in the filled states and at the Fermi level can be too high.", "The f shell of La is empty in the free atom, so its count is mixed in from other states, and its weight in the filled states and at the Fermi level depends much on the projection."], "caution": "The crystal's structure or ground state is in some doubt; see the notes after the results.", "values": {"filled_shells": {"La 5d": {"electrons_per_atom": 1.3, "centre_eV": -4.13, "lower_mark_eV": -7.2, "upper_mark_eV": -1.5}, "La 4f": {"electrons_per_atom": 0.2, "centre_eV": -3.08, "lower_mark_eV": -4.9, "upper_mark_eV": -1.2}, "Ti 3d": {"electrons_per_atom": 2.4, "centre_eV": -3.36, "lower_mark_eV": -5.9, "upper_mark_eV": -1.3}, "As 4s": {"electrons_per_atom": 1.6, "centre_eV": -10.69, "lower_mark_eV": -11.2, "upper_mark_eV": -9.1}, "As 4p": {"electrons_per_atom": 3.8, "centre_eV": -2.46, "lower_mark_eV": -4.6, "upper_mark_eV": -1.0}, "O 2p": {"electrons_per_atom": 4.8, "centre_eV": -3.97, "lower_mark_eV": -5.3, "upper_mark_eV": -2.4}}, "states_at_the_fermi_level_per_eV_per_atom": 0.012, "mean_states_per_eV_per_atom_in_ranges_from_the_fermi_level": {"−1.5 to 0 eV": 0.27, "−0.3 to 0 eV": 0.011, "0 to 0.3 eV": 0.047, "0 to 1.5 eV": 0.25}, "shares_at_the_fermi_level_percent": {"As 4p": 57, "Ti 3d": 30, "O 2p": 7, "La 5d": 2, "La 4f": 1, "As 4s": 1, "the rest": 2}, "states_at_the_fermi_level_per_eV_per_atom_of_its_element": {"La 5d": 0.001, "La 4f": 0.001, "Ti 3d": 0.019, "As 4s": 0.0, "As 4p": 0.035, "O 2p": 0.002}}, "structure": {"cell": {"a": 3.796, "b": 11.726, "c": 7.131}, "sites": [["La", "4c", 0, 0.2733, 0.25], ["Ti", "4a", 0, 0, 0], ["As", "4c", 0, 0.5441, 0.25], ["O", "8f", 0, 0.1583, 0.5503]], "relaxed_in": "r²SCAN", "starting_structure": "a guess, made by putting other elements into another crystal's structure, and relaxing or resizing it with learned potentials"}, "ground_state": {"method": "r²SCAN", "program": "our DFT code", "energy_above_hull_meV_per_atom": 0, "magnetic_order": "none"}, "notes_on_the_results": {"notes": ["Within 1.5 eV of the Fermi level the density of states, per eV and atom and averaged over about 0.1 eV, is highest (0.97) at the upper end of that range. Within 1.5 eV of the Fermi level it is lowest (0.007) at −0.05 eV.", "The remaining notes are on the crystal's structure and ground state.", "The ground state's bands, in r²SCAN, touch or overlap only slightly, and that functional can close a real gap."]}, "run_times": {"this_property": ["Our DFT code, r²SCAN single point with density of states (10 atoms, 500 k-points, 2,916-point k-mesh for the density of states): 29 s on 16 vCPUs (AMD EPYC)."]}}